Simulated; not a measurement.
{"series": "Single impacts of Cl at 25 eV on bare Si(100), with buckled dimers (p(2×2)), along the normal", "what_changes": "the aim", "about": "These values are gathered from the members' own records, and the series may have further members that aren't given here. A pair of members is compared in the methods that have both. The methods disagree on it if two put it in opposite orders, each by more than any stated margin, and it's otherwise too close to tell if one is within that margin. Signs are counted likewise. A percentage is null where the mean size is within the margin. Agreement between methods doesn't show that they're right.", "quantities": [{"quantity": "the share of its energy that the projectile takes away, in %", "methods_and_checks": ["Each value is from one trajectory of a neutral atom into a slab at rest, by Born–Oppenheimer dynamics in VASP in the functional that is named. It hasn't been checked against measurements. The periodic cells are small, which can change what leaves and the damage. Such cells were tested against much larger ones with Ar, on a learned potential. Where either cell lost an atom off its top, both lost as many in about 70%. The counts of broken bonds differed by 28% of their mean. Bonds are judged by distance."], "members": [{"member": "a point 0.1 Å from the highest Si atom", "note": "In r²SCAN: The Cl stays, and once relaxed lies 0.1 Å beneath the host's top, bonded to 1 Si (2.12 Å). Nothing leaves within 403 fs. Once relaxed, atoms of the slab that have moved by over 1 Å: 7 Si (the deepest began 5.5 Å beneath the host's top), of which 2 took a like atom's place. The furthest move is 4.48 Å. Bonds between its remaining atoms that are broken: 13 Si–Si. New ones: 17 Si–Si (2.31 to 2.67 Å). Its own record lists a doubt.", "r²SCAN": 0.0}, {"member": "point 1 of an evenly scattered sequence", "note": "In r²SCAN: The Cl stays, and once relaxed lies 1.0 Å above the host's top, bonded to 1 Si (2.10 Å). Nothing leaves within 418 fs. Once relaxed, atoms of the slab that have moved by over 1 Å: 3 Si (the deepest began 1.4 Å beneath the host's top). The furthest move is 2.81 Å. Bonds between its remaining atoms that are broken: 3 Si–Si. New ones: 3 Si–Si (2.39 to 2.49 Å). Its own record lists a doubt.", "r²SCAN": 0.0}]}, {"quantity": "the projectile's greatest depth beneath the host's highest atom, in Å", "methods_and_checks": ["Each value is from one trajectory of a neutral atom into a slab at rest, by Born–Oppenheimer dynamics in VASP in the functional that is named. It hasn't been checked against measurements."], "members": [{"member": "a point 0.1 Å from the highest Si atom", "note": "Its own record lists a doubt.", "r²SCAN": 0.72}, {"member": "point 1 of an evenly scattered sequence", "note": "Its own record lists a doubt.", "r²SCAN": 2.06}]}, {"quantity": "the greatest kinetic energy of any of the slab's atoms, in eV", "methods_and_checks": ["Each value is from one trajectory of a neutral atom into a slab at rest, by Born–Oppenheimer dynamics in VASP in the functional that is named. It hasn't been checked against measurements."], "members": [{"member": "a point 0.1 Å from the highest Si atom", "note": "Its own record lists a doubt.", "r²SCAN": 25.57}, {"member": "point 1 of an evenly scattered sequence", "note": "Its own record lists a doubt.", "r²SCAN": 8.73}]}, {"quantity": "the potential energy at the step with the greatest force on the projectile, in eV", "methods_and_checks": ["Single points in VASP on structures from one r²SCAN trajectory for each member, counted from the slab at rest and the projectile far away. All the methods share those structures, and what an impact leaves is partly chance, so their agreement doesn't make a jump between members a trend. No such energy has been checked against a measurement."], "members": [{"member": "a point 0.1 Å from the highest Si atom", "note": "Its own record lists a doubt.", "r²SCAN": 9.44, "r²SCAN+rVV10": 9.34, "PBEsol": 9.13, "RPBE": 10.11}, {"member": "point 1 of an evenly scattered sequence", "note": "Its own record lists a doubt.", "r²SCAN": 5.35, "r²SCAN+rVV10": 5.18, "PBEsol": 4.59, "RPBE": 5.91}], "agreement": {"margin": 0.2, "all methods": {"on_each_member's_sign": {"agree": 2, "disagree": 0}, "on_each_pair's_order": {"agree": 1, "disagree": 0}}, "r²SCAN+rVV10 against r²SCAN": {"on_each_member's_sign": {"agree": 2, "disagree": 0}, "on_each_pair's_order": {"agree": 1, "disagree": 0}, "mean_difference": -0.135, "mean_absolute_difference_as_percent_of_the_mean_size": 1.8, "mean_absolute_difference_in_changes_between_members_as_percent_of_their_mean_size": 1.7}, "PBEsol against r²SCAN": {"on_each_member's_sign": {"agree": 2, "disagree": 0}, "on_each_pair's_order": {"agree": 1, "disagree": 0}, "mean_difference": -0.535, "mean_absolute_difference_as_percent_of_the_mean_size": 7.2, "mean_absolute_difference_in_changes_between_members_as_percent_of_their_mean_size": 11.0}, "RPBE against r²SCAN": {"on_each_member's_sign": {"agree": 2, "disagree": 0}, "on_each_pair's_order": {"agree": 1, "disagree": 0}, "mean_difference": 0.615, "mean_absolute_difference_as_percent_of_the_mean_size": 8.3, "mean_absolute_difference_in_changes_between_members_as_percent_of_their_mean_size": 2.7}}}, {"quantity": "the lasting energy of the relaxed slab and of all that left it, in eV", "methods_and_checks": ["Single points in VASP on structures from one r²SCAN trajectory for each member, counted from the slab at rest and the projectile far away. All the methods share those structures, and what an impact leaves is partly chance, so their agreement doesn't make a jump between members a trend. No such energy has been checked against a measurement. The periodic cells are small, which can change what leaves and the damage. Such cells were tested against much larger ones with Ar, on a learned potential. Where either cell lost an atom off its top, both lost as many in about 70%. The counts of broken bonds differed by 28% of their mean. Bonds are judged by distance."], "members": [{"member": "a point 0.1 Å from the highest Si atom", "note": "One k-point couples the damage to its periodic images, so each method's value includes +1.06 eV, by which a shifted 2×2 mesh changes r²SCAN's on the same structures. Its own record lists a doubt.", "r²SCAN": 4.72, "r²SCAN+rVV10": 4.53, "PBEsol": 2.95, "RPBE": 4.25}, {"member": "point 1 of an evenly scattered sequence", "note": "One k-point couples the damage to its periodic images, so each method's value includes +0.60 eV, by which a shifted 2×2 mesh changes r²SCAN's on the same structures. Its own record lists a doubt.", "r²SCAN": -0.36, "r²SCAN+rVV10": -0.52, "PBEsol": -0.88, "RPBE": -0.04}], "agreement": {"margin": 0.3, "all methods": {"on_each_member's_sign": {"agree": 1, "disagree": 0, "too_close_to_tell": 1}, "on_each_pair's_order": {"agree": 1, "disagree": 0}}, "r²SCAN+rVV10 against r²SCAN": {"on_each_member's_sign": {"agree": 2, "disagree": 0}, "on_each_pair's_order": {"agree": 1, "disagree": 0}, "mean_difference": -0.175, "mean_absolute_difference_as_percent_of_the_mean_size": 6.9, "mean_absolute_difference_in_changes_between_members_as_percent_of_their_mean_size": 0.6}, "PBEsol against r²SCAN": {"on_each_member's_sign": {"agree": 2, "disagree": 0}, "on_each_pair's_order": {"agree": 1, "disagree": 0}, "mean_difference": -1.14, "mean_absolute_difference_as_percent_of_the_mean_size": 45.1, "mean_absolute_difference_in_changes_between_members_as_percent_of_their_mean_size": 24.6}, "RPBE against r²SCAN": {"on_each_member's_sign": {"agree": 1, "disagree": 0, "too_close_to_tell": 1}, "on_each_pair's_order": {"agree": 1, "disagree": 0}, "mean_difference": -0.075, "mean_absolute_difference_as_percent_of_the_mean_size": 15.6, "mean_absolute_difference_in_changes_between_members_as_percent_of_their_mean_size": 15.6}}}]}